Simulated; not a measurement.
{"material": "F-43m AlP(100) on I4/mmm Sr₄As₂O(001)", "family": "junctions of semiconductors and insulators", "design": {"substrate": "Sr4As2O", "film": "AlP", "fit": 1}, "method": "One abrupt interface between two stoichiometric slabs in vacuum, at 0 K, with the film strained to the substrate. Indices are on the axes of each space group's standard setting. Each crystal was relaxed beforehand in r²SCAN+rVV10 in VASP. The learned potential PET-MAD ranked its faces and endings, and with D3 chose the arrangement, and but for magnetic metals and some other magnets set the film's thinning and inner displacements and each slab's far face, which DFT holds as they are. r²SCAN+rVV10 in our DFT code (PAW, 480 eV, dipole correction) relaxed up to 6 Å on each side of the interface, and the same atoms of each slab alone, for up to three pairs of endings. The values are those of the pair with the highest work of separation less the cost of its two cuts, which is the potential's less what the bare slabs gain in DFT. Band edges are those of the unstrained bulk crystals in HSE06, plus any spin–orbit shift from r²SCAN in VASP, lined up by the atoms' potentials in each slab's middle, and followed to the interface along any field there.", "check_against_measurements": {"summary": "The valence offsets were compared with published measurements on 103 pairs, whatever face was measured, and the conduction offsets on 40, many of them derived from measured gaps. They were 0.91 and 0.93 eV off (root mean square). Half of the valence offsets were within 0.38 eV, but 19 missed by over 1 eV, and the worst by 3.9 eV. Sorted afterwards, those with a face that is said to be made neutral by a partly filled plane, or with a warning of a field, did no better than predicting no change, and those with a gap of over 6 eV were about 1.2 eV off. The work and the dipole are unchecked. About a fifth of the library was added after this comparison: most of its magnets, ordered alloys and semimetals, every crystal of over 24 atoms, and those with Pr, Nd or a noble gas.", "properties": {"valence offset": {"bar": "missed, with a mean error in a change of 0.92 eV, against a bar of 0.35 and 1.76 for predicting no change", "least_change_taken_as_resolved": "0.95 eV"}, "conduction offset": {"bar": "missed, with a mean error in a change of 0.70 eV, against a bar of 0.35 and 1.42 for predicting no change", "least_change_taken_as_resolved": "0.95 eV"}}}, "known_limit": "Our DFT code often warns that a k-mesh, which is shifted off Γ, lacks the crystal's symmetry. For 107 bulk crystals with that warning, the HSE06 gaps were within 0.1 eV of VASP's. Its effect on the slabs is untested.", "warnings": ["Nothing tests how far the two crystals would react in time, or whether this interface could be grown. Other faces, endings or oxygen contents can give very different values."], "caution": "Some of these results are doubtful; see the notes after them.", "substrate": {"formula": "Sr4As2O", "space_group": "I4/mmm", "lattice_lengths_A": [4.839, 4.839, 16.302], "face": "(001)", "cells_in_the_ending": 1, "outer_planes_before_relaxing": "Sr, As at 0.6 Å, Sr₂O at 2.8 Å", "on_the_relaxed_bare_face": "each element's outermost atom lies at a depth of 0.0 Å for Sr, 0.5 Å for As and 2.6 Å for O", "hse06_gap_eV": 1.75, "r2scan_rvv10_gap_without_spin_orbit_coupling_eV": 1.52, "spin_orbit_coupling_included": true, "bare_ionisation_energy_eV": 3.72, "bare_electron_affinity_eV": 1.97}, "film": {"formula": "AlP", "space_group": "F-43m", "lattice_lengths_A": [5.464, 5.464, 5.464], "face": "(100)", "cells_in_the_ending": 2, "outer_planes_before_relaxing": "Al, P₂ at 1.4 Å, Al₂ at 2.7 Å", "on_the_relaxed_bare_face": "each element's outermost atom lies at a depth of 0.0 Å for Al and 0.0 Å for P", "note": "The lattice lengths are the unstrained crystal's, and the bare levels the strained film's.", "hse06_gap_eV": 2.27, "r2scan_rvv10_gap_without_spin_orbit_coupling_eV": 1.86, "spin_orbit_coupling_included": false, "bare_ionisation_energy_eV": 6.01, "bare_electron_affinity_eV": 3.74}, "fit": "8 cells of AlP(100) on 5 of Sr₄As₂O(001), with [001] along [2-10], in 117.1 Å² and 217 atoms; the film is strained by −1.0% and −1.0% in the plane and +0.9% along its normal", "values": {"valence_offset_eV": -0.92, "conduction_offset_eV": -0.4, "work_of_separation_J_per_m2": 1.32, "shortest_distance_across_A": 2.41, "interface_dipole_eV": 1.36, "alignment": "staggered (type II), with the lower conduction edge in AlP and the higher valence edge in Sr₄As₂O"}, "standard_errors": {}, "definitions": {"valence_offset_eV": "The film's valence edge less the substrate's.", "conduction_offset_eV": "The film's conduction edge less the substrate's.", "work_of_separation_J_per_m2": "The energy to part the interface into two relaxed slabs, with the film still strained.", "shortest_distance_across_A": "The shortest distance between an atom of the substrate and one of the film.", "interface_dipole_eV": "How far joining raises the film's levels against the substrate's, from where a common vacuum level puts them."}, "search": ["the learned potential PET-MAD, with D3's dispersion, relaxed 32 placings of 2 pairs of endings, and has a work of separation of 1.35 J/m² for this one", "Sr₄As₂O ends, before relaxing and in one cell of its face, in Sr, As at 0.6 Å, Sr₂O at 2.8 Å", "AlP(100) is made neutral by a partly filled outer plane, and ends, before relaxing and in 2 cells of its face, in Al, P₂ at 1.4 Å, Al₂ at 2.7 Å"], "other_endings": ["in the same DFT with AlP ending in P, Al₂ at 1.4 Å, P₂ at 2.7 Å, which ranks 0.78 J/m² behind: valence offset −1.47 eV, conduction offset −0.95 eV, dipole +2.17 eV and work of separation 0.83 J/m², with a bare ionisation energy of 7.36 eV for AlP and P–As nearest across (its joined cell's furthest atom, of Sr, moved 1.38 Å; less sure, for states deep in a bare slab's gap, a rearranged joined cell and the start of a reaction or of mixing)"], "bonding": "shortest distance across 2.41 Å (Al–As, the film's atom first); contacts within 1.17 times their covalent radii and 0.7 Å of both atoms' shortest: Al–As 3.4 per nm² at 2.41–2.47 Å, P–Sr 10.3 per nm² at 2.97–3.41 Å, Al–Sr 0.9 per nm² at 3.66 Å", "structure": {"cell_A": [[4.839, 9.678, 0.0], [-9.678, 4.839, 0.0], [0.0, 0.0, 56.0]], "symbols": "Sr As Sr Sr O As Sr Sr As Sr Sr O As Sr Sr As Sr Sr O As Sr Sr As Sr Sr O As Sr Sr As Sr Sr O As Sr Sr As Sr Sr O As Sr Sr As Sr Sr O As Sr Sr As Sr Sr O As Sr Sr As Sr Sr O As Sr Sr As Sr Sr O As Sr Sr As Sr Sr O As Sr Sr As Sr Sr O As Sr Sr As Sr Sr O As Sr Sr As Sr Sr O As Sr Sr As Sr Sr O As Sr Al P P Al Al P P Al Al P P Al Al P P Al Al P P Al Al P P Al Al P P Al Al P P Al Al P P Al Al P P Al Al P P Al Al P P Al Al P P Al Al P P Al Al P P Al Al P P Al Al P P Al Al P P Al Al P P Al Al P P Al Al P P Al Al P P Al Al P P Al Al P P Al Al P P Al Al P P Al Al P P Al Al P P Al", "substrate_atoms": 105, "positions_from_the_learned_potential_A": [[-4.84, 4.85, 7.37], [-2.42, 7.25, 7.91], [-2.42, 4.84, 10.1], [-4.84, 7.26, 10.11], [-4.84, 4.84, 9.98], [-2.42, 7.26, 12.36], [-0.0, 9.68, 12.97], [-2.42, 7.26, 15.47], [-4.84, 4.84, 16.08], [-4.84, 7.26, 18.3], [-2.42, 4.84, 18.3], [-2.42, 7.26, 18.3], [-4.84, 4.84, 20.51], [-2.42, 7.26, 21.12], [-4.84, 4.84, 23.63], [-2.42, 7.26, 24.23], [-2.46, 4.8, 26.36], [-4.87, 7.23, 26.44], [-4.89, 4.83, 26.13], [-2.54, 7.08, 28.59], [0.69, 9.97, 29.66], [-4.84, 9.68, 7.37], [-2.42, 12.09, 7.91], [-2.42, 9.68, 10.1], [-4.84, 12.1, 10.11], [-4.84, 9.68, 9.98], [-2.42, 12.1, 12.36], [-4.84, 4.84, 12.97], [-2.42, 12.1, 15.47], [-4.84, 9.68, 16.08], [-4.84, 12.1, 18.3], [-2.42, 9.68, 18.3], [-2.42, 12.1, 18.3], [-4.84, 9.68, 20.51], [-2.42, 12.1, 21.12], [-4.84, 9.68, 23.63], [-2.42, 12.1, 24.23], [-2.38, 9.63, 26.44], [-4.81, 12.12, 26.45], [-4.84, 9.68, 26.53], [-2.39, 11.91, 28.67], [-5.08, 4.74, 29.89], [0.0, 0.01, 7.37], [-7.26, 7.25, 7.91], [-7.26, 4.84, 10.1], [-0.0, 2.42, 10.11], [-4.84, 14.52, 9.98], [-7.26, 7.26, 12.36], [-4.84, 9.68, 12.97], [-7.26, 7.26, 15.47], [0.0, 0.0, 16.08], [0.0, 2.42, 18.3], [-7.26, 4.84, 18.3], [-7.26, 7.26, 18.3], [0.0, 0.0, 20.51], [-7.26, 7.26, 21.12], [-9.68, 4.84, 23.63], [-7.26, 7.26, 24.23], [-7.26, 4.84, 26.44], [-0.01, 2.44, 26.42], [-9.62, 4.85, 26.14], [-7.29, 7.44, 28.67], [-4.83, 9.67, 29.24], [0.0, 4.85, 7.37], [2.42, 7.25, 7.91], [2.42, 4.84, 10.1], [-0.0, 7.26, 10.11], [-0.0, 4.84, 9.98], [2.42, 7.26, 12.36], [4.84, 9.68, 12.97], [2.42, 7.26, 15.47], [0.0, 4.84, 16.08], [0.0, 7.26, 18.3], [2.42, 4.84, 18.3], [2.42, 7.26, 18.3], [0.0, 4.84, 20.51], [2.42, 7.26, 21.12], [0.0, 4.84, 23.63], [2.42, 7.26, 24.23], [2.38, 4.89, 26.45], [-0.01, 7.26, 26.54], [-0.02, 4.86, 26.18], [2.52, 7.43, 28.6], [-9.46, 4.99, 29.87], [0.0, 9.68, 7.37], [-2.42, 2.41, 7.91], [2.42, 9.68, 10.1], [-0.0, 12.1, 10.11], [-0.0, 9.68, 9.98], [-2.42, 2.42, 12.36], [-0.0, 4.84, 12.97], [-2.42, 2.42, 15.47], [0.0, 9.68, 16.08], [0.0, 12.1, 18.3], [2.42, 9.68, 18.3], [-2.42, 2.42, 18.3], [0.0, 9.68, 20.51], [-2.42, 2.42, 21.12], [0.0, 9.68, 23.63], [-2.42, 2.42, 24.23], [2.46, 9.71, 26.36], [0.02, 12.08, 26.44], [0.02, 9.65, 26.18], [-2.4, 2.41, 28.44], [-0.66, 4.57, 29.63], [-2.41, 8.45, 48.62], [-2.06, 12.61, 48.62], [-0.35, 9.14, 48.63], [-4.84, 9.67, 47.2], [-1.21, 10.88, 47.2], [0.6, 11.5, 45.8], [-3.02, 10.25, 45.8], [-4.83, 3.62, 44.41], [-3.62, 12.09, 44.44], [-1.81, 12.69, 43.05], [-0.6, 9.06, 43.05], [-7.25, 4.82, 41.67], [-1.2, 10.87, 41.67], [0.61, 11.48, 40.29], [-3.02, 10.27, 40.29], [-2.41, 8.45, 38.91], [-3.62, 12.08, 38.91], [-1.81, 12.69, 37.53], [-0.6, 9.06, 37.53], [-7.25, 4.82, 36.18], [-1.17, 10.89, 36.14], [0.66, 11.42, 34.69], [-3.07, 10.41, 34.84], [-4.52, 3.69, 33.36], [-3.46, 12.34, 33.49], [-6.46, 3.29, 32.15], [-1.22, 8.99, 31.8], [-2.35, 11.12, 31.04], [-4.83, 3.61, 48.62], [-4.48, 7.77, 48.62], [-2.77, 4.31, 48.63], [-7.26, 4.83, 47.2], [-3.63, 6.04, 47.2], [-1.82, 6.66, 45.8], [-5.44, 5.41, 45.8], [-2.41, 8.46, 44.41], [-6.04, 7.25, 44.44], [-4.23, 7.85, 43.05], [-3.02, 4.22, 43.05], [-4.83, 9.66, 41.67], [-3.62, 6.03, 41.67], [-1.81, 6.64, 40.29], [-5.44, 5.43, 40.29], [-4.83, 3.61, 38.91], [-6.04, 7.24, 38.91], [-4.23, 7.85, 37.53], [-3.02, 4.22, 37.53], [-4.83, 9.66, 36.2], [-3.56, 6.05, 36.17], [-1.81, 6.75, 34.72], [-5.35, 5.32, 34.85], [-2.83, 8.57, 33.46], [-6.2, 6.99, 33.49], [-4.75, 7.94, 31.9], [-2.73, 4.67, 31.83], [-2.73, 7.03, 31.02], [2.42, 6.03, 48.62], [2.78, 10.19, 48.62], [-5.19, 11.56, 48.63], [0.0, 7.25, 47.2], [3.63, 8.46, 47.2], [-4.24, 13.92, 45.8], [1.82, 7.83, 45.8], [0.0, 1.2, 44.41], [1.22, 9.67, 44.44], [3.03, 10.27, 43.05], [-5.44, 11.48, 43.05], [-2.41, 2.41, 41.67], [3.64, 8.45, 41.67], [-4.23, 13.9, 40.29], [1.82, 7.85, 40.29], [2.43, 6.03, 38.91], [1.22, 9.66, 38.91], [3.03, 10.27, 37.53], [-5.44, 11.48, 37.53], [-2.41, 2.41, 36.14], [3.57, 8.44, 36.17], [-4.31, 14.0, 34.85], [1.82, 7.73, 34.72], [-0.3, 1.12, 33.37], [0.99, 9.48, 33.32], [2.75, 9.83, 31.84], [-4.92, 11.4, 31.9], [2.75, 7.47, 31.02], [0.0, 1.2, 48.62], [0.36, 5.35, 48.62], [-7.61, 6.73, 48.63], [-2.42, 2.41, 47.2], [1.21, 3.62, 47.2], [-6.66, 9.08, 45.8], [-0.6, 2.99, 45.8], [2.42, 6.04, 44.41], [-1.2, 4.83, 44.44], [0.61, 5.43, 43.05], [-7.86, 6.64, 43.05], [0.01, 7.24, 41.67], [1.22, 3.61, 41.67], [-6.65, 9.06, 40.29], [-0.6, 3.01, 40.29], [0.01, 1.2, 38.91], [-1.2, 4.82, 38.91], [0.61, 5.43, 37.53], [-7.86, 6.64, 37.53], [0.0, 7.24, 36.15], [1.18, 3.6, 36.14], [-6.59, 8.92, 34.84], [-0.65, 3.07, 34.69], [2.85, 5.93, 33.46], [-0.97, 5.01, 33.32], [1.24, 5.5, 31.8], [-8.04, 6.36, 32.15], [-7.32, 8.22, 31.04]], "relaxed_positions_A": [[-4.84, 4.85, 7.37], [-2.42, 7.25, 7.91], [-2.42, 4.84, 10.1], [-4.84, 7.26, 10.11], [-4.84, 4.84, 9.98], [-2.42, 7.26, 12.36], [0.0, 9.68, 12.97], [-2.42, 7.26, 15.47], [-4.84, 4.84, 16.08], [-4.84, 7.26, 18.3], [-2.42, 4.84, 18.3], [-2.42, 7.26, 18.3], [-4.84, 4.84, 20.51], [-2.42, 7.26, 21.12], [-4.84, 4.84, 23.63], [-2.42, 7.26, 24.23], [-2.47, 4.79, 26.37], [-4.86, 7.23, 26.41], [-4.88, 4.83, 26.11], [-2.53, 7.14, 28.61], [0.65, 9.94, 29.59], [-4.84, 9.68, 7.37], [-2.42, 12.09, 7.91], [-2.42, 9.68, 10.1], [-4.84, 12.1, 10.11], [-4.84, 9.68, 9.98], [-2.42, 12.1, 12.36], [-4.84, 4.84, 12.97], [-2.42, 12.1, 15.47], [-4.84, 9.68, 16.08], [-4.84, 12.1, 18.3], [-2.42, 9.68, 18.3], [-2.42, 12.1, 18.3], [-4.84, 9.68, 20.51], [-2.42, 12.1, 21.12], [-4.84, 9.68, 23.63], [-2.42, 12.1, 24.23], [-2.38, 9.66, 26.42], [-4.81, 12.12, 26.42], [-4.84, 9.68, 26.55], [-2.39, 11.92, 28.71], [-5.46, 5.06, 30.15], [0.0, 0.01, 7.37], [-7.26, 7.25, 7.91], [-7.26, 4.84, 10.1], [-0.0, 2.42, 10.11], [-4.84, 14.52, 9.98], [-7.26, 7.26, 12.36], [-4.84, 9.68, 12.97], [-7.26, 7.26, 15.47], [0.0, 0.0, 16.08], [0.0, 2.42, 18.3], [-7.26, 4.84, 18.3], [-7.26, 7.26, 18.3], [0.0, 0.0, 20.51], [-7.26, 7.26, 21.12], [-9.68, 4.84, 23.63], [-7.26, 7.26, 24.23], [-7.24, 4.82, 26.42], [0.0, 2.44, 26.36], [-9.61, 4.85, 26.17], [-7.3, 7.49, 28.67], [-4.84, 9.68, 29.21], [0.0, 4.85, 7.37], [2.42, 7.25, 7.91], [2.42, 4.84, 10.1], [-0.0, 7.26, 10.11], [-0.0, 4.84, 9.98], [2.42, 7.26, 12.36], [4.84, 9.68, 12.97], [2.42, 7.26, 15.47], [0.0, 4.84, 16.08], [0.0, 7.26, 18.3], [2.42, 4.84, 18.3], [2.42, 7.26, 18.3], [0.0, 4.84, 20.51], [2.42, 7.26, 21.12], [0.0, 4.84, 23.63], [2.42, 7.26, 24.23], [2.38, 4.89, 26.42], [-0.01, 7.27, 26.5], [-0.03, 4.87, 26.22], [2.53, 7.42, 28.61], [-9.7, 5.14, 29.66], [0.0, 9.68, 7.37], [-2.42, 2.41, 7.91], [2.42, 9.68, 10.1], [-0.0, 12.1, 10.11], [-0.0, 9.68, 9.98], [-2.42, 2.42, 12.36], [0.0, 4.84, 12.97], [-2.42, 2.42, 15.47], [0.0, 9.68, 16.08], [0.0, 12.1, 18.3], [2.42, 9.68, 18.3], [-2.42, 2.42, 18.3], [0.0, 9.68, 20.51], [-2.42, 2.42, 21.12], [0.0, 9.68, 23.63], [-2.42, 2.42, 24.23], [2.47, 9.71, 26.32], [0.05, 12.1, 26.48], [0.03, 9.68, 26.22], [-2.29, 2.33, 28.44], [-0.69, 4.63, 29.55], [-2.42, 8.42, 48.65], [-2.07, 12.58, 48.65], [-0.36, 9.12, 48.65], [-4.84, 9.64, 47.23], [-1.21, 10.85, 47.23], [0.6, 11.47, 45.83], [-3.02, 10.22, 45.83], [-4.84, 3.59, 44.44], [-3.63, 12.06, 44.46], [-1.82, 12.66, 43.08], [-0.61, 9.03, 43.08], [-7.26, 4.8, 41.7], [-1.21, 10.84, 41.7], [0.6, 11.45, 40.32], [-3.02, 10.24, 40.32], [-2.42, 8.42, 38.94], [-3.63, 12.05, 38.94], [-1.82, 12.66, 37.56], [-0.61, 9.03, 37.56], [-7.25, 4.8, 36.19], [-1.17, 10.86, 36.16], [0.68, 11.38, 34.72], [-3.09, 10.37, 34.87], [-4.51, 3.65, 33.39], [-3.5, 12.3, 33.54], [-6.48, 3.22, 32.24], [-1.2, 8.99, 31.83], [-2.31, 11.1, 31.02], [-4.84, 3.59, 48.65], [-4.49, 7.74, 48.65], [-2.78, 4.28, 48.65], [-7.26, 4.8, 47.23], [-3.63, 6.01, 47.23], [-1.82, 6.63, 45.83], [-5.44, 5.39, 45.83], [-2.42, 8.43, 44.44], [-6.05, 7.22, 44.46], [-4.23, 7.82, 43.08], [-3.02, 4.19, 43.08], [-4.84, 9.63, 41.7], [-3.63, 6.01, 41.7], [-1.82, 6.61, 40.32], [-5.44, 5.4, 40.32], [-4.84, 3.59, 38.94], [-6.05, 7.22, 38.94], [-4.23, 7.82, 37.56], [-3.02, 4.19, 37.56], [-4.85, 9.63, 36.23], [-3.56, 6.02, 36.18], [-1.81, 6.72, 34.73], [-5.35, 5.29, 34.87], [-2.83, 8.54, 33.47], [-6.22, 6.96, 33.5], [-4.75, 7.89, 31.92], [-2.77, 4.65, 31.81], [-2.73, 7.01, 31.0], [2.42, 6.0, 48.65], [2.77, 10.16, 48.65], [-5.2, 11.54, 48.65], [-0.0, 7.22, 47.23], [3.63, 8.43, 47.23], [-4.24, 13.89, 45.83], [1.82, 7.8, 45.83], [-0.0, 1.17, 44.44], [1.21, 9.64, 44.46], [3.02, 10.24, 43.08], [-5.44, 11.45, 43.08], [-2.42, 2.38, 41.7], [3.63, 8.42, 41.7], [-4.23, 13.87, 40.32], [1.81, 7.82, 40.32], [2.42, 6.01, 38.94], [1.21, 9.63, 38.94], [3.02, 10.24, 37.56], [-5.44, 11.45, 37.56], [-2.4, 2.38, 36.15], [3.56, 8.41, 36.18], [-4.33, 13.99, 34.88], [1.81, 7.71, 34.73], [-0.27, 1.08, 33.34], [0.95, 9.46, 33.32], [2.74, 9.8, 31.87], [-4.95, 11.37, 31.95], [2.78, 7.49, 31.01], [-0.0, 1.17, 48.65], [0.35, 5.32, 48.65], [-7.62, 6.7, 48.65], [-2.42, 2.38, 47.23], [1.21, 3.59, 47.23], [-6.66, 9.05, 45.83], [-0.6, 2.97, 45.83], [2.42, 6.01, 44.44], [-1.21, 4.8, 44.46], [0.6, 5.4, 43.08], [-7.86, 6.61, 43.08], [-0.0, 7.22, 41.7], [1.21, 3.59, 41.7], [-6.65, 9.03, 40.32], [-0.61, 2.98, 40.32], [-0.0, 1.17, 38.94], [-1.21, 4.8, 38.94], [0.6, 5.4, 37.56], [-7.86, 6.61, 37.56], [-0.0, 7.21, 36.17], [1.16, 3.57, 36.15], [-6.61, 8.88, 34.86], [-0.65, 3.04, 34.67], [2.82, 5.89, 33.46], [-0.99, 4.98, 33.3], [1.18, 5.49, 31.83], [-8.0, 6.29, 32.07], [-7.43, 8.25, 31.02]], "largest_force_eV_per_A": 0.075}, "notes_on_the_results": {"warnings": ["AlP's bare levels, and so the dipole, are those of its partly filled plane, and may be far from a real surface's. So may the line-up, where the crystals hardly bond.", "The joined cell has rearranged, moving an atom of Al in AlP by 1.4 Å, and another search could end elsewhere.", "The crystals have begun to react or mix, and the values include that. These atoms have lost at least half of their shortest bonds to their own crystal, and are bonded to the other: 1 Sr of Sr₄As₂O (from O to P).", "Alone, the slab of AlP has rearranged, moving an atom of Al by 1.2 Å. Its bare levels are that slab's, and the work is measured against it."]}, "run_times": ["structure search with the learned potential PET-MAD and D3 (217 atoms): 453 s on 16 vCPUs (AMD EPYC).", "r²SCAN+rVV10 potentials and edges of a bulk crystal in our DFT code, 2 runs (2 to 7 atoms): 9 to 12 s each on 16 vCPUs (AMD EPYC, Intel Xeon).", "HSE06 band edges of a bulk crystal in our DFT code, 2 runs (2 to 7 atoms): 4 to 8 s each on 16 vCPUs (AMD EPYC).", "r²SCAN+rVV10 relaxation of a slab in our DFT code, 5 runs (105 to 217 atoms): 93 to 1,867 s each on 16 vCPUs (Intel Xeon).", "r²SCAN+rVV10 single point of a slab in our DFT code, 5 runs (105 to 217 atoms): 61 to 451 s each on 16 vCPUs (Intel Xeon)."]}